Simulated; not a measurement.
{"title": "Electromigration barriers: the Pt vacancy in Pt2Al3", "crystal": {"formula": "Pt2Al3", "structure": "space group P-3m1", "space group": "P-3m1 (164)", "r²SCAN conventional cell's edges in Å, and its angles": [4.212, 4.212, 5.192, 90.0, 90.0, 120.0]}, "method": "Plane-wave PAW DFT in our DFT code, in a periodic cell of 135 sites, at the perfect crystal's lattice at 0 K, with no spin–orbit coupling or zero-point energy. The learned potential PET-MAD proposed the starting structures, and gives none of the values. Structures and vibrations are r²SCAN's, without spin, with 0.25 eV of Gaussian smearing and k-points about 0.25 Å⁻¹ apart. Energies are single points on an interpolated mesh that is three times as fine, extrapolated from 0.15 eV of smearing to none, each with a search for lower electronic and magnetic states at 0.40 Å⁻¹. PBEsol and RPBE take those structures, scaled to their own volumes of the crystal. The smooth cutoff's middle is 570 eV in r²SCAN and 360 eV in the others. Each energy is corrected to zero pressure, by r²SCAN's stress and bulk modulus.", "lab_check": "This method missed its lab check. The main method differed from the measured values of 12 energies of vacancies' formation and migration by 12% on average; 5 elements' activation energies of self-diffusion by 3% on average; 5 elements' diffusion coefficients at high temperatures by a factor of 6.9 on average (all too low); 7 tracers' activation energies in compounds by 27% on average (5 too high); and 4 tracers' diffusion coefficients in compounds by a factor of 110 on average (all too low). Those are in Al, Co, Cu, Mo, MoSi2, Ni2Si, Ni3Al, NiAl, TiAl and W, and we found no firm value for Ru, Rh or Ir. Only the compounds' tracers were outside our limits. Compounds were taken as exactly stoichiometric, though a slight excess of one element can move their energies by more than these misses.", "our_tests": "In r²SCAN, in five or six crystals of high symmetry, cells of over twice the size moved 24 single defects' formation energies by 2% on average (0.13 eV at most), and 10 vacancies' barriers by 2% (0.08 eV). One of those cells' 9 searches for an interstitial missed its lowest form, by 0.2 eV. Denser k-points moved such energies by under 1% on average, and prefactors by up to threefold. A second search, on another potential, repeated 20 of 20 defects' barriers, and VASP's single points differed on 13 by under 1% on average (0.04 eV at most). A search can still miss a lower form or route. ", "about": "As this defect travels it carries 1 Pt atom the other way. A migration barrier is the highest saddle of the lowest route found on which the defect advances without end, over the lowest form that has the same atoms, which needn't lie on that route. How much it carries depends on its number too, so the activation energy adds its formation energy, with atoms taken from or given to the bulk. That is an effective energy at 300 °C, with the chemical potentials that the bulk's single defects set at the exact composition. Rates are from classical harmonic transition-state theory, with the forms in equilibrium with each other, and are poor for barriers under about 0.15 eV. All methods use r²SCAN's vibrations of all the free atoms, in which any mode under 1.0 THz counts as that, but for a saddle's unstable one. Diffusion is that of a walk on the listed hops. A hop with no prefactor of its own takes that of r²SCAN's limiting one, and a form with no vibrations of its own takes the entropy of r²SCAN's lowest. The walk's count of parallel paths can be threefold off. The temperatures stand for a working chip, an accelerated test and the hottest step in making its wiring, at zero pressure. The current's force isn't calculated here. Lengths are in Å, volumes in Å³, charges in e and moments in μB. Directions have three indices. Bader charges are rough, and are left out where the program found their basins unstable.", "search": {"about": "The potential tried hops of near atoms of either element into an empty site, and of two in a chain where one alone fell back. The defect had to stay within about 5 Å across, with at most three further misplaced atoms or empty sites. It sought no saddle over 7 eV. r²SCAN screened the likely hops by single points, and refined the lowest routes by climbing-image elastic bands.", "on the potential": {"forms": 30, "elastic bands": 155}, "in r²SCAN": {"single points": 20, "relaxations": 3, "elastic bands": 3}}, "effective formation energy of its lowest form, eV": {"r²SCAN": 1.63, "PBEsol": 1.52, "RPBE": 1.4, "spread": "0.23 eV, or 15% of their mean size"}, "supercell": [[12.636, 0.0, 0.0], [-6.318, 10.9431, 0.0], [0.0, 0.0, 15.5747]], "perfect crystal, in r²SCAN": {"Al": {"mean Bader charge": 2.13, "mean Bader volume": 5.7}, "Pt": {"mean Bader charge": -3.2, "mean Bader volume": 31.3}}, "forms, with energies over each method's lowest": [{"form": 1, "energy, eV": {"r²SCAN": 0.0, "PBEsol": 0.0, "RPBE": 0.0}, "in r²SCAN": {"parts": [{"part": "Pt vacancy", "neighbours": {"Al": "1 at 2.45, 3 at 2.56, 1 at 2.61, 3 at 2.65", "Pt": "3 at 2.95"}, "neighbours in the perfect cell": {"Al": "1 at 2.50, 3 at 2.58, 3 at 2.62, 1 at 2.69", "Pt": "3 at 2.98"}, "neighbours' mean Bader charges": {"Al": 1.93, "Pt": -3.63}}], "structure": {"elements, in order": "Al81Pt53", "positions": [[0.0, 0.0503, -0.0784], [0.0003, 2.4316, 3.3087], [2.1365, 1.1983, 1.8194], [0.0, 0.0009, 5.2003], [-0.0001, 2.4319, 8.5553], [2.1028, 1.2177, 7.0203], [0.0001, 0.0047, 10.3942], [-0.0002, 2.432, 13.823], [2.0956, 1.2212, 12.2315], [-2.0613, 3.622, -0.0796], [-2.1153, 6.0844, 3.3621], [0.0003, 4.9002, 1.8198], [-2.1052, 3.6471, 5.2011], [-2.1031, 6.0786, 8.5516], [0.0002, 4.8598, 7.0205], [-2.1019, 3.6453, 10.3956], [-2.112, 6.0857, 13.7454], [0.0005, 4.8516, 12.2319], [-4.2077, 7.2977, 0.011], [-4.2119, 9.7167, 3.362], [-2.1181, 8.5038, 1.8242], [-4.2123, 7.2953, 5.1885], [-4.2115, 9.7302, 8.5514], [-2.1024, 8.5133, 7.0194], [-4.2099, 7.2965, 10.3855], [-4.2089, 9.7192, 13.7455], [-2.1042, 8.5122, 12.212], [4.2171, -0.0029, 0.0091], [4.2209, 2.437, 3.3618], [6.3182, 1.2301, 1.8244], [4.2059, 0.0035, 5.182], [4.2097, 2.4298, 8.5513], [6.3179, 1.2118, 7.0195], [4.2102, 0.001, 10.3849], [4.2206, 2.4335, 13.7453], [6.3181, 1.2141, 12.212], [2.0619, 3.6218, -0.0778], [2.1151, 6.0847, 3.3618], [4.2138, 4.8643, 1.833], [2.1052, 3.6473, 5.1999], [2.103, 6.0785, 8.5514], [4.2113, 4.8632, 7.0244], [2.102, 3.6453, 10.394], [2.1114, 6.0858, 13.7454], [4.2131, 4.8649, 12.2176], [-0.0002, 7.3012, 0.009], [0.0001, 9.727, 3.3527], [2.1183, 8.5048, 1.8242], [0.0001, 7.2884, 5.1821], [-0.0001, 9.7272, 8.5476], [2.1025, 8.5137, 7.0195], [0.0, 7.2934, 10.3847], [-0.0001, 9.7271, 13.7396], [2.1048, 8.5119, 12.2119], [8.4187, -0.0026, 0.0086], [8.4149, 2.4375, 3.3622], [10.4984, 1.197, 1.82], [8.43, 0.0036, 5.1818], [8.4261, 2.4297, 8.5515], [10.5331, 1.2175, 7.0206], [8.4258, 0.001, 10.3845], [8.4163, 2.4337, 13.7454], [10.5406, 1.2219, 12.232], [6.3179, 3.6428, 0.0106], [6.3181, 6.0795, 3.3601], [8.4212, 4.865, 1.8332], [6.318, 3.6482, 5.1883], [6.318, 6.0794, 8.5545], [8.4247, 4.8632, 7.0246], [6.318, 3.6453, 10.3855], [6.3182, 6.0794, 13.7441], [8.4233, 4.8638, 12.2177], [4.2079, 7.298, 0.0092], [4.2124, 9.7165, 3.3622], [6.3182, 8.5091, 1.8331], [4.2124, 7.2951, 5.1886], [4.2113, 9.7303, 8.5516], [6.3179, 8.5121, 7.0246], [4.2101, 7.2965, 10.3856], [4.209, 9.7191, 13.7458], [6.318, 8.51, 12.2179], [2.096, 1.2217, 4.3046], [0.0001, 2.4315, 6.0468], [2.1047, 1.2167, 9.5212], [0.0002, 2.4315, 11.2744], [2.0972, 1.2205, 14.7457], [-2.1064, 6.0529, 0.8681], [0.0, 4.8517, 4.3051], [-2.1024, 6.0769, 6.0533], [-0.0002, 4.8619, 9.5215], [-2.1042, 6.0782, 11.2517], [0.0008, 4.8534, 14.7466], [-4.2342, 9.7401, 0.8684], [-2.1055, 8.5114, 4.3245], [-4.2125, 9.7313, 6.0532], [-2.1056, 8.5116, 9.5157], [-4.2123, 9.7292, 11.2514], [-2.1047, 8.512, 14.7107], [4.1897, 2.4445, 0.868], [6.3179, 1.2154, 4.3247], [4.2079, 2.4302, 6.053], [6.3177, 1.2153, 9.5158], [4.2098, 2.4312, 11.2516], [6.3181, 1.2147, 14.7106], [2.106, 6.0543, 0.8681], [4.2143, 4.8648, 4.3309], [2.1025, 6.0771, 6.0532], [4.2108, 4.8628, 9.5187], [2.1044, 6.0781, 11.2511], [4.2119, 4.864, 14.713], [-0.0003, 9.7273, 0.8598], [2.1056, 8.5117, 4.3246], [-0.0001, 9.7272, 6.0489], [2.1057, 8.5117, 9.5159], [0.0002, 9.7272, 11.2474], [2.1046, 8.5122, 14.7106], [8.4465, 2.4454, 0.8684], [10.5401, 1.2218, 4.3049], [8.4279, 2.43, 6.0532], [10.5315, 1.2168, 9.5216], [8.4262, 2.4308, 11.2513], [10.5389, 1.2206, 14.7462], [6.3177, 6.0796, 0.8644], [8.4219, 4.8652, 4.3312], [6.3181, 6.0796, 6.0629], [8.4255, 4.8628, 9.5189], [6.3182, 6.0795, 11.246], [8.4238, 4.8634, 14.713], [4.2341, 9.7398, 0.8683], [6.3181, 8.5087, 4.331], [4.2126, 9.7317, 6.0533], [6.3178, 8.5128, 9.5189], [4.2125, 9.7295, 11.2517], [6.3183, 8.5111, 14.7133]]}}}, {"form": 2, "energy, eV": {"r²SCAN": 1.77, "PBEsol": 1.6, "RPBE": 1.58}, "in r²SCAN": {"parts": ["Pt vacancy", "Pt vacancy", {"part": "Pt interstitial", "neighbours": {"Al": "2 at 2.51, 2 at 2.65, 2 at 2.68, 2 at 2.74", "Pt": "2 at 2.95, 2 at 3.06"}}], "the parts' distances from each other": [4.23, 2.91, 2.91]}}], "hops, with energies likewise": [{"hop": 1, "from form": 1, "to form": 2, "moves": ["Pt goes 2.89 Å along about ⟨12-1⟩, from Pt's site to off the sites"], "saddle, eV": {"r²SCAN": 2.64, "PBEsol": 2.53, "RPBE": 2.34}, "r²SCAN Vineyard prefactor from form 1, THz": 3.5}, {"hop": 2, "from form": 1, "to form": 1, "moves": ["Pt goes 2.93 Å along about ⟨-111⟩, from Pt's site to Pt's site"], "saddle, eV": {"r²SCAN": 3.07, "PBEsol": 3.01, "RPBE": 2.74}, "r²SCAN Vineyard prefactor from form 1, THz": 2.7}], "directions": {"in the basal plane": {"the hops in one period of r²SCAN's route, each in some orientation and sense": [1, 1, 1, 1], "limiting hop": {"r²SCAN": 1, "PBEsol": 1, "RPBE": 1}, "migration barrier, eV": {"r²SCAN": 2.64, "PBEsol": 2.53, "RPBE": 2.34, "spread": "0.31 eV, or 12% of their mean size"}, "activation energy, with its formation, eV": {"r²SCAN": 4.28, "PBEsol": 4.05, "RPBE": 3.74, "spread": "0.54 eV, or 13% of their mean size"}, "r²SCAN migration volume": 4.9, "rates": {"r²SCAN unstable mode, i THz": 1.8, "r²SCAN Vineyard prefactor from form 1, in the fixed cell, THz": 3.5, "prefactor with thermal expansion, as used, THz": 21.0, "log10 of the passages over one such saddle each way, per second, over the number of defects in the lowest form": {"100 °C": {"r²SCAN": -22.4, "PBEsol": -20.9, "RPBE": -18.3, "spread": 4.1}, "300 °C": {"r²SCAN": -9.9, "PBEsol": -9.0, "RPBE": -7.2, "spread": 2.7}, "400 °C": {"r²SCAN": -6.5, "PBEsol": -5.6, "RPBE": -4.2, "spread": 2.3}}}, "log10 of the defect's own diffusion coefficient at 300 °C, in cm²/s": {"r²SCAN": -25.3, "PBEsol": -24.3, "RPBE": -22.6}, "limiting saddle, in r²SCAN": {"moving atoms": [{"element": "Pt", "off the straight line": 0.36, "neighbours": {"Al": "1 at 2.39, 2 at 2.41, 1 at 2.44", "Pt": "1 at 2.97"}, "Bader charge": -2.28, "Bader volume": 30.5}], "structure": {"elements, in order": "Al81Pt53", "positions": [[0.0004, 0.0565, -0.0931], [-0.3037, 2.4928, 3.1337], [2.1635, 1.1988, 1.7743], [0.0327, 0.0296, 5.2722], [0.0078, 2.4267, 8.5484], [2.0918, 1.1538, 6.9792], [0.0044, 0.0031, 10.3814], [-0.0026, 2.4312, 13.8185], [2.0968, 1.2174, 12.2162], [-2.0077, 3.5876, 0.0373], [-2.1038, 6.0792, 3.3701], [-0.0032, 4.9608, 1.8072], [-2.1216, 3.6418, 5.1862], [-2.1262, 6.0846, 8.5633], [-0.0696, 4.9207, 7.0406], [-2.0985, 3.643, 10.3882], [-2.1083, 6.0727, 13.7522], [0.0003, 4.8479, 12.2318], [-4.2072, 7.3097, 0.0088], [-4.2168, 9.5751, 3.37], [-2.0894, 8.4976, 1.8165], [-4.2141, 7.2803, 5.1864], [-4.2115, 9.7175, 8.5389], [-2.0983, 8.4977, 7.0153], [-4.2078, 7.2942, 10.3958], [-4.2041, 9.7342, 13.746], [-2.109, 8.5087, 12.2128], [4.2296, -0.0013, -0.0165], [4.4177, 2.4605, 3.2749], [6.351, 1.191, 1.7925], [4.1772, 0.0148, 5.2918], [4.1975, 2.4239, 8.5391], [6.3274, 1.2017, 7.0139], [4.2075, -0.0015, 10.3737], [4.2333, 2.4237, 13.7167], [6.3271, 1.2128, 12.1922], [2.0836, 3.6284, -0.1165], [2.1128, 6.056, 3.3602], [4.2119, 4.8778, 1.8039], [2.0943, 3.7093, 5.8375], [2.1046, 6.0939, 8.5659], [4.2757, 4.9233, 7.0393], [2.1028, 3.6409, 10.3789], [2.1179, 6.0851, 13.7366], [4.2184, 4.8647, 12.209], [-0.0024, 7.2977, -0.0199], [0.0086, 9.7147, 3.3473], [2.1189, 8.4935, 1.8196], [-0.0124, 7.271, 5.1517], [-0.0038, 9.7229, 8.5444], [2.1045, 8.54, 7.0358], [-0.0024, 7.2924, 10.386], [-0.0007, 9.7266, 13.7285], [2.1074, 8.5114, 12.2089], [8.4247, -0.0138, -0.023], [8.4008, 2.4185, 3.366], [10.4302, 1.154, 1.801], [8.4243, -0.0093, 5.1716], [8.4255, 2.4258, 8.549], [10.5182, 1.2042, 7.0193], [8.4264, 0.0045, 10.3829], [8.4374, 2.4452, 13.7374], [10.5452, 1.2204, 12.2199], [6.3363, 3.6482, -0.0097], [6.2842, 6.0645, 3.3678], [8.4201, 4.8649, 1.8394], [6.3193, 3.6435, 5.1862], [6.3393, 6.0863, 8.5649], [8.4224, 4.8419, 7.0243], [6.3197, 3.6435, 10.3817], [6.3376, 6.0809, 13.748], [8.429, 4.8634, 12.2217], [4.2147, 7.2926, -0.0102], [4.2008, 9.7014, 3.3601], [6.2937, 8.4965, 1.8277], [4.2183, 7.2733, 5.1649], [4.216, 9.7249, 8.5505], [6.308, 8.5027, 7.0216], [4.2153, 7.2952, 10.3864], [4.2148, 9.7162, 13.7397], [6.3251, 8.5105, 12.2201], [2.0222, 2.7367, 3.6329], [-0.0179, 2.4263, 6.0474], [2.1041, 1.2067, 9.5061], [0.0009, 2.4318, 11.2678], [2.1054, 1.2254, 14.7305], [-2.1175, 6.0675, 0.8649], [0.0193, 4.8311, 4.292], [-2.1179, 6.0685, 6.0526], [-0.0028, 4.8631, 9.524], [-2.104, 6.0758, 11.2561], [0.0076, 4.8481, 14.746], [-4.2344, 9.7698, 0.9173], [-2.1024, 8.5313, 4.3216], [-4.2184, 9.7365, 6.0076], [-2.1067, 8.5081, 9.5088], [-4.2122, 9.721, 11.2448], [-2.1128, 8.5227, 14.7132], [4.2453, 2.4476, 0.7957], [6.2887, 1.1878, 4.3207], [4.1977, 2.4182, 6.0407], [6.3144, 1.2126, 9.5035], [4.2121, 2.4312, 11.2324], [6.3492, 1.2037, 14.6759], [2.1097, 6.0599, 0.855], [4.1671, 4.826, 4.3086], [2.1003, 6.1303, 6.076], [4.216, 4.8639, 9.5182], [2.1044, 6.0761, 11.2472], [4.2231, 4.866, 14.6982], [0.0108, 9.7175, 0.848], [2.1042, 8.4916, 4.323], [0.0033, 9.7141, 6.0445], [2.1066, 8.5187, 9.5296], [-0.0026, 9.7234, 11.2403], [2.1064, 8.5038, 14.6999], [8.4362, 2.4393, 0.86], [10.5477, 1.1879, 4.318], [8.4204, 2.416, 6.0472], [10.5351, 1.213, 9.5139], [8.4305, 2.4344, 11.2413], [10.5343, 1.2139, 14.7261], [6.3245, 6.0824, 0.8636], [8.4143, 4.8593, 4.3345], [6.3277, 6.0734, 6.0612], [8.4272, 4.8595, 9.5156], [6.3252, 6.0779, 11.2505], [8.4444, 4.8609, 14.7214], [4.2297, 9.7269, 0.8571], [6.3085, 8.5231, 4.33], [4.2077, 9.7176, 6.0507], [6.3204, 8.5096, 9.5143], [4.218, 9.728, 11.2489], [6.3344, 8.524, 14.7218]]}}}, "along c": {"the hops in one period of r²SCAN's route, each in some orientation and sense": [2, 1, 1], "limiting hop": {"r²SCAN": 2, "PBEsol": 2, "RPBE": 2}, "migration barrier, eV": {"r²SCAN": 3.07, "PBEsol": 3.01, "RPBE": 2.74, "spread": "0.33 eV, or 11% of their mean size"}, "activation energy, with its formation, eV": {"r²SCAN": 4.7, "PBEsol": 4.52, "RPBE": 4.14, "spread": "0.56 eV, or 13% of their mean size"}, "r²SCAN migration volume": 9.2, "rates": {"r²SCAN unstable mode, i THz": 3.1, "r²SCAN Vineyard prefactor from form 1, in the fixed cell, THz": 2.7, "prefactor with thermal expansion, as used, THz": 79.0, "log10 of the passages over one such saddle each way, per second, over the number of defects in the lowest form": {"100 °C": {"r²SCAN": -27.6, "PBEsol": -26.7, "RPBE": -23.1, "spread": 4.5}, "300 °C": {"r²SCAN": -13.1, "PBEsol": -12.5, "RPBE": -10.2, "spread": 2.9}, "400 °C": {"r²SCAN": -9.1, "PBEsol": -8.6, "RPBE": -6.6, "spread": 2.5}}}, "log10 of the defect's own diffusion coefficient at 300 °C, in cm²/s": {"r²SCAN": -27.5, "PBEsol": -26.9, "RPBE": -24.6}, "limiting saddle, in r²SCAN": {"moving atoms": [{"element": "Pt", "off the straight line": 0.0, "neighbours": {"Al": "2 at 2.34, 2 at 2.42"}, "Bader charge": -2.46, "Bader volume": 32.2}], "structure": {"elements, in order": "Al81Pt53", "positions": [[-0.1148, -0.199, -0.0001], [0.07, 2.3914, 3.2922], [2.3029, 1.1021, 1.9406], [0.0104, -0.0068, 5.1973], [-0.004, 2.4341, 8.54], [2.11, 1.2136, 7.0347], [-0.0111, 0.0057, 10.3774], [-0.1971, 2.5455, 13.6341], [2.036, 1.2563, 12.2825], [-2.0988, 3.6435, -0.0876], [-2.1216, 6.0763, 3.3692], [0.0157, 4.9816, 1.8167], [-2.093, 3.6402, 5.1971], [-2.1095, 6.0801, 8.5486], [0.0017, 4.856, 7.0085], [-2.1134, 3.6519, 10.3799], [-2.1103, 6.1004, 13.7453], [0.0082, 4.9106, 12.196], [-4.193, 7.2767, 0.0405], [-4.2202, 9.6801, 3.3788], [-2.1017, 8.4904, 1.8294], [-4.2101, 7.2912, 5.2087], [-4.2138, 9.7348, 8.5662], [-2.1025, 8.5107, 7.0261], [-4.2136, 7.315, 10.3962], [-4.2276, 9.6092, 13.7579], [-2.0904, 8.5144, 12.2054], [4.2047, 0.0042, 0.0875], [4.2486, 2.4624, 3.3787], [6.3382, 1.2226, 1.8294], [4.2194, -0.0043, 5.1948], [4.2045, 2.4295, 8.5662], [6.3202, 1.2132, 7.0261], [4.199, 0.0075, 10.3777], [4.3063, 2.5043, 13.7579], [6.3231, 1.2009, 12.2055], [2.221, 3.8468, -0.0001], [2.1325, 6.0974, 3.3719], [4.2267, 4.8902, 1.8399], [2.1171, 3.642, 5.1973], [2.0976, 6.0763, 8.5463], [4.2135, 4.8547, 7.0284], [2.0955, 3.6545, 10.3774], [2.1217, 6.1056, 13.7348], [4.2143, 4.8955, 12.2028], [-0.019, 7.3141, -0.0405], [-0.0091, 9.7324, 3.3648], [2.0742, 8.5297, 1.8577], [0.0016, 7.2758, 5.1785], [-0.0052, 9.7302, 8.552], [2.1024, 8.5134, 7.0228], [-0.002, 7.2996, 10.3659], [-0.0014, 9.728, 13.7368], [2.0893, 8.521, 12.2058], [8.3983, 0.0071, -0.0405], [8.419, 2.4468, 3.3692], [10.4357, 1.1433, 1.8167], [8.4418, 0.0084, 5.1785], [8.4218, 2.4345, 8.5486], [10.5375, 1.2182, 7.0085], [8.4194, -0.0004, 10.3659], [8.4037, 2.4251, 13.7453], [10.4933, 1.1852, 12.196], [6.3437, 3.6406, 0.0405], [6.3347, 6.0699, 3.3689], [8.4254, 4.8628, 1.8379], [6.3226, 3.6481, 5.2087], [6.3216, 6.0774, 8.5519], [8.4292, 4.8606, 7.0227], [6.3002, 3.6392, 10.3962], [6.3498, 6.0612, 13.717], [8.4331, 4.8584, 12.2099], [4.212, 7.2954, 0.0001], [4.2097, 9.6953, 3.3719], [6.3023, 8.4853, 1.8399], [4.2127, 7.295, 5.2032], [4.2105, 9.7361, 8.5463], [6.3265, 8.5145, 7.0285], [4.2113, 7.2958, 10.3715], [4.1973, 9.7006, 13.7348], [6.2915, 8.4934, 12.2028], [2.1175, 1.2092, 4.3618], [0.0048, 2.429, 6.048], [2.1012, 1.2187, 9.5267], [-0.0115, 2.4384, 11.213], [1.053, 1.824, 15.5746], [-2.1006, 6.0544, 0.873], [0.0139, 4.8213, 4.2722], [-2.0925, 6.0704, 6.0465], [-0.0081, 4.8721, 9.5101], [-2.1101, 6.0858, 11.2479], [-0.0005, 4.8531, 14.731], [-4.2115, 9.7377, 0.8438], [-2.1019, 8.505, 4.3268], [-4.204, 9.7187, 6.0647], [-2.1195, 8.5204, 9.5282], [-4.2259, 9.7695, 11.3025], [-2.1114, 8.5364, 14.7017], [4.2031, 2.4262, 0.8437], [6.3255, 1.2155, 4.3268], [4.2234, 2.4291, 6.0646], [6.3034, 1.223, 9.5282], [4.1684, 2.4226, 11.3025], [6.2935, 1.208, 14.7017], [2.0944, 6.1467, 0.8745], [4.2193, 4.8703, 4.3334], [2.1033, 6.0708, 6.0512], [4.2058, 4.8569, 9.5235], [2.1082, 6.0892, 11.2413], [4.276, 4.8871, 14.7001], [-0.0012, 9.7279, 0.8658], [2.0985, 8.5156, 4.3501], [0.001, 9.7266, 6.0572], [2.106, 8.5113, 9.5102], [-0.0041, 9.7296, 11.2404], [2.099, 8.5154, 14.704], [8.4484, 2.4397, 0.873], [10.5736, 1.225, 4.2722], [8.4386, 2.4247, 6.0464], [10.5186, 1.2186, 9.5101], [8.4165, 2.4322, 11.2479], [10.5389, 1.2215, 14.731], [6.325, 6.0755, 0.8707], [8.4281, 4.8612, 4.3343], [6.318, 6.0795, 6.0645], [8.423, 4.8642, 9.5175], [6.3255, 6.0752, 11.2245], [8.4252, 4.8629, 14.7089], [4.1481, 9.7037, 0.8745], [6.3158, 8.5016, 4.3334], [4.2182, 9.7339, 6.0512], [6.3207, 8.52, 9.5235], [4.2047, 9.7205, 11.2413], [6.3297, 8.4442, 14.7001]]}}}}, "for reference, copper's vacancy, calculated alike": {"migration barrier, eV": {"r²SCAN": 0.81, "PBEsol": 0.82, "RPBE": 0.69}, "activation energy, with its formation, eV": {"r²SCAN": 1.96, "PBEsol": 2.07, "RPBE": 1.68}}, "run_times": ["r²SCAN relaxation of the crystal, and its stresses in each functional, in our DFT code (5 atoms): 61 s on 16 vCPUs (AMD EPYC).", "r²SCAN relaxation in our DFT code (135 atoms): 9 s on one H200.", "r²SCAN single point, with a search for lower electronic states, in our DFT code (135 atoms): 25 s on one H200.", "PBEsol single point, with a search for lower electronic states, in our DFT code (135 atoms): 12 s on one H200.", "RPBE single point, with a search for lower electronic states, in our DFT code (135 atoms): 14 s on one H200.", "r²SCAN vibrations in our DFT code, 2 runs (135 atoms): 17 to 21 s each on one H200.", "search for forms and paths on a learned potential (134 atoms): 1,535 s on 16 vCPUs (Intel Xeon).", "r²SCAN single points on proposed structures in our DFT code, 4 runs (134 atoms): 117 to 434 s each on 16 vCPUs (AMD EPYC).", "r²SCAN relaxation in our DFT code, 2 runs (134 atoms): 97 to 237 s each on 16 vCPUs (AMD EPYC, Intel Xeon).", "r²SCAN climbing-image elastic band in our DFT code, 3 runs (134 atoms): 35 to 56 s each on one H100.", "r²SCAN relaxation in our DFT code (134 atoms): 11 s on one H100.", "r²SCAN single point, with a search for lower electronic states, in our DFT code (134 atoms): 390 s on 16 vCPUs (AMD EPYC).", "PBEsol single point, with a search for lower electronic states, in our DFT code (134 atoms): 154 s on 16 vCPUs (AMD EPYC).", "RPBE single point, with a search for lower electronic states, in our DFT code (134 atoms): 142 s on 16 vCPUs (AMD EPYC).", "r²SCAN single point, with a search for lower electronic states, in our DFT code, 3 runs (134 atoms): 26 to 29 s each on one H100.", "PBEsol single point, with a search for lower electronic states, in our DFT code, 3 runs (134 atoms): 15 to 16 s each on one H100.", "RPBE single point, with a search for lower electronic states, in our DFT code, 3 runs (134 atoms): 16 to 18 s each on one H100.", "r²SCAN vibrations, for some of the atoms, in our DFT code, 4 runs (134 atoms): 3,386 to 9,941 s each on 16 vCPUs (AMD EPYC, Intel Xeon, Intel Xeon 6975P-C).", "r²SCAN vibrations, for some of the atoms, in our DFT code, 12 runs (134 atoms): 210 to 242 s each on one H100."]}